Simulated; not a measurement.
{"material": "Pnma LaGaO₃(110) on P6₃mc BeO(0001)A", "family": "junctions of semiconductors and insulators", "design": {"substrate": "BeO", "film": "LaGaO3", "fit": 1}, "method": "One abrupt interface between two stoichiometric slabs in vacuum, at 0 K, with the film strained to the substrate. Indices are on the axes of each space group's standard setting. Each crystal was relaxed beforehand in r²SCAN+rVV10 in VASP. The learned potential PET-MAD ranked its faces and endings, and with D3 chose the arrangement, and but for magnetic metals and some other magnets set the film's thinning and inner displacements and each slab's far face, which DFT holds as they are. r²SCAN+rVV10 in our DFT code (PAW, 480 eV, dipole correction) relaxed up to 6 Å on each side of the interface, and the same atoms of each slab alone, for up to three pairs of endings. The values are those of the pair with the highest work of separation less the cost of its two cuts, which is the potential's less what the bare slabs gain in DFT. Band edges are those of the unstrained bulk crystals in HSE06, plus any spin–orbit shift from r²SCAN in VASP, lined up by the atoms' potentials in each slab's middle, and followed to the interface along any field there.", "check_against_measurements": {"summary": "The valence offsets were compared with published measurements on 103 pairs, whatever face was measured, and the conduction offsets on 40, many of them derived from measured gaps. They were 0.91 and 0.93 eV off (root mean square). Half of the valence offsets were within 0.38 eV, but 19 missed by over 1 eV, and the worst by 3.9 eV. Sorted afterwards, those with a face that is said to be made neutral by a partly filled plane, or with a warning of a field, did no better than predicting no change, and those with a gap of over 6 eV were about 1.2 eV off. The work and the dipole are unchecked. About a fifth of the library was added after this comparison: most of its magnets, ordered alloys and semimetals, every crystal of over 24 atoms, and those with Pr, Nd or a noble gas.", "properties": {"valence offset": {"bar": "missed, with a mean error in a change of 0.92 eV, against a bar of 0.35 and 1.76 for predicting no change", "least_change_taken_as_resolved": "0.95 eV"}, "conduction offset": {"bar": "missed, with a mean error in a change of 0.70 eV, against a bar of 0.35 and 1.42 for predicting no change", "least_change_taken_as_resolved": "0.95 eV"}}}, "warnings": ["Nothing tests how far the two crystals would react in time, or whether this interface could be grown. Other faces, endings or oxygen contents can give very different values."], "caution": "Some of these results are doubtful; see the notes after them.", "substrate": {"formula": "BeO", "space_group": "P6_3mc", "lattice_lengths_A": [2.689, 2.689, 4.366], "face": "(0001)A", "cells_in_the_ending": 4, "outer_planes_before_relaxing": "O, Be₄ at 1.7 Å, O₄ at 2.2 Å", "on_the_relaxed_bare_face": "each element's outermost atom lies at a depth of 0.0 Å for O and 1.0 Å for Be", "hse06_gap_eV": 9.59, "r2scan_rvv10_gap_without_spin_orbit_coupling_eV": 8.51, "spin_orbit_coupling_included": false, "bare_ionisation_energy_eV": 9.86, "bare_electron_affinity_eV": 0.27}, "film": {"formula": "LaGaO3", "space_group": "Pnma", "lattice_lengths_A": [5.491, 7.771, 5.51], "face": "(110)", "cells_in_the_ending": 1, "outer_planes_before_relaxing": "LaO₂, O at 0.3 Å, Ga₂ at 1.2 Å, LaO₃ at 2.2 Å (the cut goes through a plane of La₂O₅, and leaves it partly filled, with LaO₂)", "on_the_relaxed_bare_face": "each element's outermost atom lies at a depth of 0.0 Å for O, 0.0 Å for La and 1.1 Å for Ga", "note": "The lattice lengths are the unstrained crystal's, and the bare levels the strained film's.", "hse06_gap_eV": 5.5, "r2scan_rvv10_gap_without_spin_orbit_coupling_eV": 4.46, "spin_orbit_coupling_included": true, "bare_ionisation_energy_eV": 6.97, "bare_electron_affinity_eV": 1.46}, "fit": "1 cell of LaGaO₃(110) on 8 of BeO(0001)A, with [001] along [11-20], in 50.1 Å² and 234 atoms; the film is strained by −2.1% and −2.4% in the plane and +1.8% along its normal", "values": {"valence_offset_eV": 3.56, "conduction_offset_eV": -0.53, "work_of_separation_J_per_m2": 2.45, "shortest_distance_across_A": 1.5, "interface_dipole_eV": 0.66, "alignment": "straddling (type I), with the lower conduction edge in LaGaO₃ and the higher valence edge in LaGaO₃"}, "standard_errors": {"work_of_separation_J_per_m2": 0.02, "valence_offset_eV": 0.48, "conduction_offset_eV": 0.48, "interface_dipole_eV": 0.52, "shortest_distance_across_A": 0.02}, "definitions": {"valence_offset_eV": "The film's valence edge less the substrate's.", "conduction_offset_eV": "The film's conduction edge less the substrate's.", "work_of_separation_J_per_m2": "The energy to part the interface into two relaxed slabs, with the film still strained.", "shortest_distance_across_A": "The shortest distance between an atom of the substrate and one of the film.", "interface_dipole_eV": "How far joining raises the film's levels against the substrate's, from where a common vacuum level puts them.", "standard_errors": "Rough allowances for tied endings, a field in a slab, charge in r²SCAN's bands or a semimetal's gap on the k-mesh. They aren't statistical, and leave out the method's own error."}, "search": ["the learned potential PET-MAD, with D3's dispersion, relaxed 96 placings of 6 pairs of endings, and has a work of separation of 2.84 J/m² for this one", "BeO(0001)A is made neutral by a partly filled outer plane, and ends, before relaxing and in 4 cells of its face, in O, Be₄ at 1.7 Å, O₄ at 2.2 Å", "LaGaO₃ ends, before relaxing and in one cell of its face, in LaO₂, O at 0.3 Å, Ga₂ at 1.2 Å, LaO₃ at 2.2 Å (the cut goes through a plane of La₂O₅, and leaves it partly filled, with LaO₂)"], "other_endings": ["in the same DFT with LaGaO₃ ending in LaO₂, O at 0.4 Å, Ga₂ at 1.2 Å, LaO₃ at 2.2 Å (the cut goes through a plane of La₂O₅, and leaves it partly filled, with LaO₂), which ranks 0.01 J/m² behind: valence offset +3.44 eV, conduction offset −0.65 eV, dipole +0.36 eV and work of separation 2.45 J/m², with a bare ionisation energy of 6.78 eV for LaGaO₃ and O–Be nearest across (its joined cell's furthest atom, of Be, moved 0.74 Å; less sure, for a field in a slab, states deep in a bare slab's gap and a rearranged bare slab)", "in the same DFT with LaGaO₃ ending in LaO, O₂ at 0.3 Å, Ga₂ at 1.4 Å, LaO₃ at 2.4 Å (the cut goes through a plane of LaO₃, and leaves it partly filled, with LaO), which ranks 0.04 J/m² behind: valence offset +2.65 eV, conduction offset −1.44 eV, dipole −0.33 eV and work of separation 2.49 J/m², with a bare ionisation energy of 6.88 eV for LaGaO₃ and O–Be nearest across (its joined cell's furthest atom, of O, moved 2.30 Å; less sure, for a field in a slab, states deep in a bare slab's gap, a rearranged joined cell and a rearranged bare slab)", "another pair of endings ties with the first, in this ranking or in the potential's alone, so its values could have come first"], "bonding": "shortest distance across 1.50 Å (O–Be, the film's atom first); contacts within 1.17 times their covalent radii and 0.7 Å of both atoms' shortest: O–Be 6.0 per nm² at 1.50–1.52 Å, Ga–O 4.0 per nm² at 1.90 Å, La–Be 6.0 per nm² at 2.79–3.28 Å, La–O 6.0 per nm² at 3.01–3.09 Å", "structure": {"cell_A": [[5.377, 0.0, 0.0], [0.0, 9.314, 0.0], [0.0, 0.0, 53.76]], "symbols": "O O O Be Be Be Be O O O O Be Be Be Be O O O O Be Be Be Be O O O O Be Be Be Be O O O O Be Be Be Be O O O O Be Be Be Be O O O O Be Be Be Be O O O O Be Be Be Be O O O O Be Be Be Be O O O O Be Be Be Be O O O O Be Be Be Be O O O O Be Be Be Be O O O O Be Be Be Be O O O O Be Be Be Be O O O O Be Be Be Be O O O O Be Be Be Be O O O O Be Be Be Be O O O O Be Be Be Be O O O La O Ga Ga O La O O O O La O Ga Ga O La O O O O La O Ga Ga O La O O O O La O Ga Ga O La O O O O La O Ga Ga O La O O O O La O Ga Ga O La O O O O La O Ga Ga O La O O O O La O Ga Ga O La O O O O La O Ga Ga O La O O", "substrate_atoms": 144, "positions_from_the_learned_potential_A": [[2.69, 3.11, 6.91], [1.34, 0.78, 6.91], [5.38, 3.11, 6.91], [1.34, 3.61, 7.42], [2.45, 1.69, 7.43], [4.03, 3.88, 7.31], [0.24, 1.69, 7.43], [1.34, 3.9, 9.0], [2.7, 1.55, 9.0], [4.03, 3.88, 9.05], [5.36, 1.55, 9.0], [4.03, 0.78, 9.56], [2.72, 3.12, 9.56], [1.34, 0.74, 9.56], [5.35, 3.12, 9.56], [4.03, 0.78, 11.2], [2.69, 3.1, 11.2], [1.34, 0.78, 11.2], [-0.0, 3.1, 11.2], [1.34, 3.88, 11.73], [2.69, 1.55, 11.73], [4.03, 3.88, 11.73], [-0.0, 1.55, 11.73], [1.34, 3.88, 13.38], [2.69, 1.55, 13.38], [4.03, 3.88, 13.38], [-0.0, 1.55, 13.38], [4.03, 0.78, 13.91], [2.69, 3.1, 13.91], [1.34, 0.78, 13.91], [-0.0, 3.1, 13.91], [4.03, 0.78, 15.56], [2.69, 3.1, 15.56], [1.34, 0.78, 15.56], [-0.0, 3.1, 15.56], [1.34, 3.88, 16.1], [2.69, 1.55, 16.1], [4.03, 3.88, 16.1], [-0.0, 1.55, 16.1], [1.34, 3.88, 17.75], [2.69, 1.55, 17.75], [4.03, 3.88, 17.75], [-0.0, 1.55, 17.75], [4.03, 0.78, 18.28], [2.69, 3.1, 18.28], [1.34, 0.78, 18.28], [-0.0, 3.1, 18.28], [4.03, 0.78, 19.93], [2.69, 3.1, 19.93], [1.34, 0.78, 19.93], [-0.0, 3.1, 19.93], [1.34, 3.88, 20.46], [2.69, 1.55, 20.46], [4.03, 3.88, 20.46], [-0.0, 1.55, 20.46], [1.34, 3.88, 22.14], [2.68, 1.56, 22.11], [4.03, 3.87, 22.15], [0.01, 1.56, 22.11], [4.04, 0.88, 22.63], [2.68, 3.09, 22.62], [1.34, 0.77, 22.69], [0.01, 3.09, 22.62], [4.04, 0.78, 24.27], [2.68, 3.12, 24.33], [1.33, 0.78, 24.31], [5.38, 3.12, 24.34], [1.34, 3.9, 24.56], [2.66, 1.51, 24.95], [4.03, 3.9, 24.49], [0.02, 1.53, 24.98], [2.74, 1.44, 26.46], [0.0, 7.77, 6.91], [4.03, 5.43, 6.91], [2.69, 7.76, 6.91], [4.03, 8.27, 7.42], [5.14, 6.35, 7.43], [1.34, 8.54, 7.31], [2.93, 6.35, 7.43], [4.03, 8.56, 9.0], [0.01, 6.2, 9.0], [1.34, 8.54, 9.05], [2.67, 6.2, 9.0], [1.34, 5.43, 9.56], [0.03, 7.78, 9.56], [4.03, 5.4, 9.56], [2.66, 7.78, 9.56], [1.34, 5.43, 11.2], [5.38, 7.76, 11.2], [4.03, 5.43, 11.2], [2.69, 7.76, 11.2], [4.03, 8.54, 11.73], [-0.0, 6.21, 11.73], [1.34, 8.54, 11.73], [2.69, 6.21, 11.73], [4.03, 8.54, 13.38], [-0.0, 6.21, 13.38], [1.34, 8.54, 13.38], [2.69, 6.21, 13.38], [1.34, 5.43, 13.91], [5.38, 7.76, 13.91], [4.03, 5.43, 13.91], [2.69, 7.76, 13.91], [1.34, 5.43, 15.56], [5.38, 7.76, 15.56], [4.03, 5.43, 15.56], [2.69, 7.76, 15.56], [4.03, 8.54, 16.1], [-0.0, 6.21, 16.1], [1.34, 8.54, 16.1], [2.69, 6.21, 16.1], [4.03, 8.54, 17.75], [-0.0, 6.21, 17.75], [1.34, 8.54, 17.75], [2.69, 6.21, 17.75], [1.34, 5.43, 18.28], [5.38, 7.76, 18.28], [4.03, 5.43, 18.28], [2.69, 7.76, 18.28], [1.34, 5.43, 19.93], [5.38, 7.76, 19.93], [4.03, 5.43, 19.93], [2.69, 7.76, 19.93], [4.03, 8.54, 20.46], [-0.0, 6.21, 20.46], [1.34, 8.54, 20.46], [2.69, 6.21, 20.46], [4.03, 8.54, 22.22], [0.0, 6.2, 22.11], [1.35, 8.54, 22.1], [2.68, 6.2, 22.11], [1.34, 5.44, 22.66], [0.08, 7.71, 22.63], [4.03, 5.46, 22.64], [2.61, 7.71, 22.63], [1.33, 5.43, 24.31], [0.0, 7.76, 24.27], [4.03, 5.42, 24.28], [2.7, 7.75, 24.27], [4.04, 8.54, 24.0], [5.35, 6.19, 24.96], [1.36, 8.56, 24.93], [2.69, 6.16, 24.97], [2.73, 6.13, 26.49], [3.21, 1.32, 46.64], [1.01, 8.69, 46.85], [4.12, 8.54, 46.76], [3.08, 6.38, 46.71], [4.1, 5.46, 45.58], [1.61, 0.73, 45.75], [0.15, 4.42, 45.17], [4.09, 2.37, 44.71], [2.64, 8.94, 44.6], [4.59, 7.0, 44.59], [1.67, 2.23, 44.54], [5.29, 0.33, 44.6], [1.55, 6.87, 44.66], [2.89, 4.74, 44.32], [1.35, 3.87, 43.56], [4.14, 8.53, 43.46], [5.26, 3.03, 42.64], [1.36, 0.84, 42.47], [2.88, 7.47, 42.41], [1.05, 5.47, 42.48], [3.76, 0.77, 42.32], [0.17, 8.06, 42.23], [4.05, 5.36, 42.2], [2.56, 3.23, 42.06], [4.09, 2.32, 41.22], [1.4, 6.98, 41.22], [0.24, 1.44, 40.4], [4.12, 8.6, 40.19], [2.65, 5.95, 40.16], [4.43, 3.9, 40.12], [1.74, 8.51, 40.04], [5.34, 6.46, 40.01], [1.43, 3.81, 39.97], [2.92, 1.66, 39.77], [1.4, 0.77, 38.94], [4.09, 5.43, 38.94], [5.25, 9.2, 38.12], [1.36, 7.05, 37.91], [2.84, 4.4, 37.87], [1.05, 2.35, 37.84], [3.74, 6.96, 37.75], [0.15, 4.91, 37.73], [4.05, 2.26, 37.69], [2.56, 0.11, 37.48], [4.09, 8.54, 36.66], [1.4, 3.88, 36.66], [0.24, 7.65, 35.83], [4.12, 5.5, 35.63], [2.65, 2.85, 35.59], [4.43, 0.8, 35.56], [1.74, 5.41, 35.47], [5.34, 3.36, 35.45], [1.43, 0.71, 35.41], [2.92, 7.87, 35.2], [1.4, 6.99, 34.37], [4.09, 2.33, 34.37], [5.25, 6.1, 33.55], [1.36, 3.95, 33.34], [2.84, 1.3, 33.31], [1.05, 8.56, 33.27], [3.74, 3.86, 33.19], [0.15, 1.81, 33.16], [4.05, 8.48, 33.12], [2.56, 6.33, 32.91], [4.08, 5.42, 32.07], [1.4, 0.79, 32.04], [0.24, 4.5, 31.3], [4.13, 2.39, 31.0], [2.68, 9.02, 31.12], [4.43, 7.0, 31.03], [1.75, 2.3, 30.84], [5.33, 0.26, 30.94], [1.42, 6.95, 30.84], [2.93, 4.77, 30.66], [1.42, 3.9, 29.76], [4.08, 8.55, 29.9], [5.28, 3.03, 28.89], [1.31, 0.92, 28.45], [2.82, 7.58, 28.75], [1.03, 5.55, 28.88], [3.75, 0.79, 28.79], [0.1, 8.04, 28.65], [4.01, 5.39, 28.5], [2.67, 3.38, 28.33], [3.98, 2.27, 27.63], [1.32, 6.87, 27.51], [5.32, 1.56, 26.52], [3.98, 8.5, 26.8], [1.41, 8.51, 26.47], [5.25, 6.24, 26.48]], "relaxed_positions_A": [[2.69, 3.11, 6.91], [1.34, 0.78, 6.91], [5.38, 3.11, 6.91], [1.34, 3.61, 7.42], [2.45, 1.69, 7.43], [4.03, 3.88, 7.31], [0.24, 1.69, 7.43], [1.34, 3.9, 9.0], [2.7, 1.55, 9.0], [4.03, 3.88, 9.05], [5.36, 1.55, 9.0], [4.03, 0.78, 9.56], [2.72, 3.12, 9.56], [1.34, 0.74, 9.56], [5.35, 3.12, 9.56], [4.03, 0.78, 11.2], [2.69, 3.1, 11.2], [1.34, 0.78, 11.2], [0.0, 3.1, 11.2], [1.34, 3.88, 11.73], [2.69, 1.55, 11.73], [4.03, 3.88, 11.73], [0.0, 1.55, 11.73], [1.34, 3.88, 13.38], [2.69, 1.55, 13.38], [4.03, 3.88, 13.38], [0.0, 1.55, 13.38], [4.03, 0.78, 13.91], [2.69, 3.1, 13.91], [1.34, 0.78, 13.91], [0.0, 3.1, 13.91], [4.03, 0.78, 15.56], [2.69, 3.1, 15.56], [1.34, 0.78, 15.56], [0.0, 3.1, 15.56], [1.34, 3.88, 16.1], [2.69, 1.55, 16.1], [4.03, 3.88, 16.1], [0.0, 1.55, 16.1], [1.34, 3.88, 17.75], [2.69, 1.55, 17.75], [4.03, 3.88, 17.75], [0.0, 1.55, 17.75], [4.03, 0.78, 18.28], [2.69, 3.1, 18.28], [1.34, 0.78, 18.28], [0.0, 3.1, 18.28], [4.03, 0.78, 19.93], [2.69, 3.1, 19.93], [1.34, 0.78, 19.93], [0.0, 3.1, 19.93], [1.34, 3.88, 20.46], [2.69, 1.55, 20.46], [4.03, 3.88, 20.46], [0.0, 1.55, 20.46], [1.34, 3.88, 22.11], [2.68, 1.57, 22.1], [4.03, 3.88, 22.11], [0.01, 1.57, 22.09], [4.04, 0.87, 22.64], [2.68, 3.09, 22.64], [1.34, 0.78, 22.7], [0.01, 3.1, 22.64], [4.04, 0.78, 24.25], [2.68, 3.13, 24.32], [1.34, 0.79, 24.3], [5.38, 3.14, 24.32], [1.34, 3.91, 24.64], [2.66, 1.5, 24.98], [4.03, 3.91, 24.57], [0.03, 1.53, 25.02], [2.76, 1.44, 26.47], [0.0, 7.77, 6.91], [4.03, 5.43, 6.91], [2.69, 7.76, 6.91], [4.03, 8.27, 7.42], [5.14, 6.35, 7.43], [1.34, 8.54, 7.31], [2.93, 6.35, 7.43], [4.03, 8.56, 9.0], [0.01, 6.2, 9.0], [1.34, 8.54, 9.05], [2.67, 6.2, 9.0], [1.34, 5.43, 9.56], [0.03, 7.78, 9.56], [4.03, 5.4, 9.56], [2.66, 7.78, 9.56], [1.34, 5.43, 11.2], [5.38, 7.76, 11.2], [4.03, 5.43, 11.2], [2.69, 7.76, 11.2], [4.03, 8.54, 11.73], [0.0, 6.21, 11.73], [1.34, 8.54, 11.73], [2.69, 6.21, 11.73], [4.03, 8.54, 13.38], [0.0, 6.21, 13.38], [1.34, 8.54, 13.38], [2.69, 6.21, 13.38], [1.34, 5.43, 13.91], [5.38, 7.76, 13.91], [4.03, 5.43, 13.91], [2.69, 7.76, 13.91], [1.34, 5.43, 15.56], [5.38, 7.76, 15.56], [4.03, 5.43, 15.56], [2.69, 7.76, 15.56], [4.03, 8.54, 16.1], [0.0, 6.21, 16.1], [1.34, 8.54, 16.1], [2.69, 6.21, 16.1], [4.03, 8.54, 17.75], [0.0, 6.21, 17.75], [1.34, 8.54, 17.75], [2.69, 6.21, 17.75], [1.34, 5.43, 18.28], [5.38, 7.76, 18.28], [4.03, 5.43, 18.28], [2.69, 7.76, 18.28], [1.34, 5.43, 19.93], [5.38, 7.76, 19.93], [4.03, 5.43, 19.93], [2.69, 7.76, 19.93], [4.03, 8.54, 20.46], [0.0, 6.21, 20.46], [1.34, 8.54, 20.46], [2.69, 6.21, 20.46], [4.03, 8.54, 22.17], [0.01, 6.2, 22.09], [1.35, 8.54, 22.08], [2.68, 6.2, 22.09], [1.34, 5.44, 22.67], [0.07, 7.72, 22.63], [4.03, 5.46, 22.65], [2.62, 7.72, 22.64], [1.34, 5.42, 24.29], [0.0, 7.76, 24.25], [4.03, 5.42, 24.26], [2.7, 7.75, 24.25], [4.04, 8.54, 24.09], [5.36, 6.19, 24.98], [1.35, 8.56, 24.96], [2.69, 6.16, 24.99], [2.73, 6.12, 26.5], [3.21, 1.31, 46.68], [1.01, 8.68, 46.9], [4.12, 8.53, 46.8], [3.08, 6.37, 46.75], [4.11, 5.45, 45.62], [1.61, 0.72, 45.8], [0.15, 4.41, 45.21], [4.09, 2.36, 44.76], [2.65, 8.93, 44.64], [4.6, 7.0, 44.64], [1.67, 2.22, 44.58], [5.29, 0.32, 44.65], [1.55, 6.86, 44.7], [2.9, 4.73, 44.37], [1.35, 3.86, 43.61], [4.14, 8.52, 43.5], [5.26, 3.02, 42.69], [1.37, 0.83, 42.51], [2.88, 7.46, 42.45], [1.05, 5.47, 42.52], [3.76, 0.76, 42.36], [0.17, 8.05, 42.28], [4.05, 5.35, 42.24], [2.57, 3.22, 42.11], [4.09, 2.31, 41.27], [1.4, 6.97, 41.27], [0.24, 1.43, 40.44], [4.12, 8.59, 40.24], [2.65, 5.94, 40.2], [4.43, 3.89, 40.17], [1.74, 8.5, 40.08], [5.34, 6.45, 40.06], [1.43, 3.81, 40.02], [2.92, 1.65, 39.81], [1.4, 0.76, 38.98], [4.09, 5.42, 38.98], [5.25, 9.19, 38.16], [1.37, 7.04, 37.95], [2.84, 4.39, 37.92], [1.05, 2.34, 37.88], [3.74, 6.95, 37.8], [0.15, 4.9, 37.77], [4.05, 2.25, 37.73], [2.57, 0.1, 37.52], [4.09, 8.53, 36.7], [1.4, 3.87, 36.7], [0.24, 7.64, 35.88], [4.12, 5.49, 35.67], [2.65, 2.84, 35.63], [4.43, 0.79, 35.6], [1.74, 5.4, 35.51], [5.34, 3.35, 35.49], [1.43, 0.7, 35.45], [2.92, 7.86, 35.24], [1.4, 6.98, 34.42], [4.09, 2.32, 34.42], [5.25, 6.09, 33.59], [1.37, 3.94, 33.39], [2.84, 1.29, 33.35], [1.05, 8.55, 33.32], [3.74, 3.85, 33.23], [0.15, 1.8, 33.2], [4.05, 8.47, 33.17], [2.57, 6.32, 32.96], [4.08, 5.41, 32.14], [1.41, 0.78, 32.11], [0.21, 4.48, 31.31], [4.13, 2.38, 31.09], [2.68, 9.02, 31.14], [4.4, 6.96, 31.01], [1.74, 2.26, 30.83], [5.37, 0.23, 30.93], [1.41, 6.94, 30.91], [2.91, 4.74, 30.72], [1.41, 3.89, 29.8], [4.08, 8.54, 29.95], [5.28, 3.02, 28.92], [1.31, 0.92, 28.57], [2.79, 7.59, 28.76], [1.05, 5.55, 28.92], [3.76, 0.77, 28.79], [0.07, 8.02, 28.66], [4.03, 5.37, 28.64], [2.68, 3.39, 28.35], [3.98, 2.28, 27.66], [1.32, 6.85, 27.54], [5.34, 1.6, 26.53], [3.97, 8.48, 26.88], [1.38, 8.49, 26.47], [5.26, 6.19, 26.48]], "largest_force_eV_per_A": 0.04}, "notes_on_the_results": {"warnings": ["The slab of BeO carries a field, by which its levels are put 1.06 eV higher at the interface than in its middle. The values are less sure for that.", "Alone, the slab of BeO has states deep in its gap, as a face that isn't fully reconstructed does. Its bare levels, the dipole and the work may therefore be far from a real surface's, and so may the line-up where the crystals hardly bond.", "LaGaO₃'s bare levels, and so the dipole, are those of its partly filled plane, and may be far from a real surface's. So may the line-up, where the crystals hardly bond.", "The joined cell has rearranged, moving an atom of O in BeO by 2.6 Å, and another search could end elsewhere.", "Alone, the slab of BeO has rearranged, moving an atom of O by 1.6 Å. Its bare levels are that slab's, and the work is measured against it."]}, "run_times": ["structure search with the learned potential PET-MAD and D3 (234 atoms): 825 s on 16 vCPUs (Intel Xeon).", "r²SCAN+rVV10 potentials and edges of a bulk crystal in our DFT code, 2 runs (4 to 20 atoms): 3 to 6 s each on 16 vCPUs (AMD EPYC).", "HSE06 band edges of a bulk crystal in our DFT code (4 atoms): 4 s on 16 vCPUs (AMD EPYC).", "HSE06 band edges of a bulk crystal in our DFT code (20 atoms): 12 s on 60 vCPUs (AMD EPYC).", "r²SCAN+rVV10 relaxation of a slab in our DFT code, 7 runs (90 to 234 atoms): 63 to 1,308 s each on 16 vCPUs (AMD EPYC, Intel Xeon).", "r²SCAN+rVV10 single point of a slab in our DFT code, 7 runs (90 to 234 atoms): 29 to 232 s each on 16 vCPUs (AMD EPYC, Intel Xeon)."]}